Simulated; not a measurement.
{"material": "I4/mmm Ba₂PbO₄(110) on F-43m AlP(110)", "family": "junctions of semiconductors and insulators", "design": {"substrate": "AlP", "film": "Ba2PbO4", "fit": 1}, "method": "One abrupt interface between two stoichiometric slabs in vacuum, at 0 K, with the film strained to the substrate. Indices are on the axes of each space group's standard setting. Each crystal was relaxed beforehand in r²SCAN+rVV10 in VASP. The learned potential PET-MAD ranked its faces and endings, and with D3 chose the arrangement, and but for magnetic metals and some other magnets set the film's thinning and inner displacements and each slab's far face, which DFT holds as they are. r²SCAN+rVV10 in our DFT code (PAW, 480 eV, dipole correction) relaxed up to 6 Å on each side of the interface, and the same atoms of each slab alone, for up to three pairs of endings. The values are those of the pair with the highest work of separation less the cost of its two cuts, which is the potential's less what the bare slabs gain in DFT. Band edges are those of the unstrained bulk crystals in HSE06, plus any spin–orbit shift from r²SCAN in VASP, lined up by the atoms' potentials in each slab's middle, and followed to the interface along any field there.", "check_against_measurements": {"summary": "The valence offsets were compared with published measurements on 103 pairs, whatever face was measured, and the conduction offsets on 40, many of them derived from measured gaps. They were 0.91 and 0.93 eV off (root mean square). Half of the valence offsets were within 0.38 eV, but 19 missed by over 1 eV, and the worst by 3.9 eV. Sorted afterwards, those with a face that is said to be made neutral by a partly filled plane, or with a warning of a field, did no better than predicting no change, and those with a gap of over 6 eV were about 1.2 eV off. The work and the dipole are unchecked. About a fifth of the library was added after this comparison: most of its magnets, ordered alloys and semimetals, every crystal of over 24 atoms, and those with Pr, Nd or a noble gas.", "properties": {"valence offset": {"bar": "missed, with a mean error in a change of 0.92 eV, against a bar of 0.35 and 1.76 for predicting no change", "least_change_taken_as_resolved": "0.95 eV"}, "conduction offset": {"bar": "missed, with a mean error in a change of 0.70 eV, against a bar of 0.35 and 1.42 for predicting no change", "least_change_taken_as_resolved": "0.95 eV"}}}, "known_limit": "Our DFT code often warns that a k-mesh, which is shifted off Γ, lacks the crystal's symmetry. For 107 bulk crystals with that warning, the HSE06 gaps were within 0.1 eV of VASP's. Its effect on the slabs is untested.", "warnings": ["Nothing tests how far the two crystals would react in time, or whether this interface could be grown. Other faces, endings or oxygen contents can give very different values."], "caution": "Some of these results are doubtful; see the notes after them.", "substrate": {"formula": "AlP", "space_group": "F-43m", "lattice_lengths_A": [5.464, 5.464, 5.464], "face": "(110)", "cells_in_the_ending": 1, "outer_planes_before_relaxing": "AlP, AlP at 1.9 Å", "on_the_relaxed_bare_face": "each element's outermost atom lies at a depth of 0.0 Å for P and 0.6 Å for Al", "hse06_gap_eV": 2.27, "r2scan_rvv10_gap_without_spin_orbit_coupling_eV": 1.86, "spin_orbit_coupling_included": false, "bare_ionisation_energy_eV": 6.29, "bare_electron_affinity_eV": 4.03}, "film": {"formula": "Ba2PbO4", "space_group": "I4/mmm", "lattice_lengths_A": [4.31, 4.31, 13.245], "face": "(110)", "cells_in_the_ending": 1, "outer_planes_before_relaxing": "O, Ba₂PbO₂ at 1.5 Å (the cut goes through a plane of O₂, and leaves it partly filled, with O)", "on_the_relaxed_bare_face": "each element's outermost atom lies at a depth of 0.0 Å for O, 1.0 Å for Pb and 1.1 Å for Ba", "note": "The lattice lengths are the unstrained crystal's, and the bare levels the strained film's.", "hse06_gap_eV": 2.41, "r2scan_rvv10_gap_without_spin_orbit_coupling_eV": 1.74, "spin_orbit_coupling_included": true, "bare_ionisation_energy_eV": 6.25, "bare_electron_affinity_eV": 3.84}, "fit": "3 cells of Ba₂PbO₄(110) on 6 of AlP(110), with [3-3-1] along [1-1-4], in 126.6 Å² and 246 atoms; the film is strained by +3.5% and +1.0% in the plane and −1.7% along its normal", "values": {"valence_offset_eV": -1.52, "conduction_offset_eV": -1.38, "work_of_separation_J_per_m2": 1.9, "shortest_distance_across_A": 1.65, "interface_dipole_eV": -1.57, "alignment": "staggered (type II), with the lower conduction edge in Ba₂PbO₄ and the higher valence edge in AlP"}, "standard_errors": {}, "definitions": {"valence_offset_eV": "The film's valence edge less the substrate's.", "conduction_offset_eV": "The film's conduction edge less the substrate's.", "work_of_separation_J_per_m2": "The energy to part the interface into two relaxed slabs, with the film still strained.", "shortest_distance_across_A": "The shortest distance between an atom of the substrate and one of the film.", "interface_dipole_eV": "How far joining raises the film's levels against the substrate's, from where a common vacuum level puts them."}, "search": ["the learned potential PET-MAD, with D3's dispersion, relaxed 32 placings, and has a work of separation of 2.00 J/m² for this one", "AlP ends, before relaxing and in one cell of its face, in AlP, AlP at 1.9 Å", "Ba₂PbO₄ ends, before relaxing and in one cell of its face, in O, Ba₂PbO₂ at 1.5 Å (the cut goes through a plane of O₂, and leaves it partly filled, with O)"], "other_endings": [], "bonding": "shortest distance across 1.65 Å (O–P, the film's atom first); contacts within 1.17 times their covalent radii and 0.7 Å of both atoms' shortest: O–P 0.8 per nm² at 1.65 Å, O–Al 3.9 per nm² at 1.73–1.78 Å, Pb–P 0.8 per nm² at 2.92 Å, Ba–P 5.5 per nm² at 3.25–3.56 Å, Ba–Al 0.8 per nm² at 3.71 Å", "structure": {"cell_A": [[3.863, 10.927, 0.0], [-11.59, 0.0, 0.0], [0.0, 0.0, 50.4]], "symbols": "Al P Al P Al P Al P Al P Al P Al P Al P Al P Al P Al P Al P Al P Al P Al P Al P Al P Al P Al P Al P Al P Al P Al P Al P Al P Al P Al P Al P Al P Al P Al P Al P Al P Al P Al P Al P Al P Al P Al P Al P Al P Al P Al P Al P Al P Al P Al P Al P Al P Al P Al P Al P Al P Al P Al P Al P Al P Al P Al P Al P O Ba Ba Pb O O O O Ba Ba Pb O O O O Ba Ba Pb O O O O Ba Ba Pb O O O O Ba Ba Pb O O O O Ba Ba Pb O O O O Ba Ba Pb O O O O Ba Ba Pb O O O O Ba Ba Pb O O O O Ba Ba Pb O O O O Ba Ba Pb O O O O Ba Ba Pb O O O O Ba Ba Pb O O O O Ba Ba Pb O O O O Ba Ba Pb O O O O Ba Ba Pb O O O O Ba Ba Pb O O O O Ba Ba Pb O O O", "substrate_atoms": 120, "positions_from_the_learned_potential_A": [[-5.8, 2.33, 7.61], [-7.73, 1.22, 7.01], [-7.73, 0.0, 9.03], [-5.8, 4.1, 9.12], [-5.79, 2.72, 11.06], [-7.73, 1.34, 11.02], [-7.73, 0.0, 12.97], [-5.8, 4.1, 12.97], [-5.8, 2.73, 14.9], [-7.73, 1.37, 14.9], [-7.73, 0.0, 16.83], [-5.8, 4.1, 16.83], [-5.8, 2.73, 18.76], [-7.73, 1.37, 18.76], [-3.86, 10.88, 20.64], [-5.79, 4.09, 20.71], [-5.82, 2.72, 22.68], [-7.73, 1.34, 22.55], [-3.8, 10.48, 24.02], [-5.97, 4.12, 24.53], [-5.8, 7.79, 7.61], [-7.73, 6.69, 7.01], [-7.73, 5.47, 9.03], [-5.8, 9.56, 9.12], [-5.79, 8.18, 11.06], [-7.73, 6.81, 11.02], [-7.73, 5.46, 12.97], [-5.8, 9.56, 12.97], [-5.8, 8.2, 14.9], [-7.73, 6.83, 14.9], [-7.73, 5.46, 16.83], [-5.8, 9.56, 16.83], [-5.8, 8.2, 18.76], [-7.73, 6.83, 18.76], [-7.7, 5.47, 20.71], [-5.81, 9.55, 20.69], [-5.8, 8.21, 22.67], [-7.73, 6.88, 22.59], [-7.84, 5.61, 24.58], [-5.77, 9.49, 24.65], [-1.94, 2.33, 7.61], [-3.87, 1.22, 7.01], [-3.86, 0.0, 9.03], [-1.93, 4.1, 9.12], [-1.93, 2.72, 11.06], [-3.86, 1.34, 11.02], [-3.86, 0.0, 12.97], [-1.93, 4.1, 12.97], [-1.93, 2.73, 14.9], [-3.86, 1.37, 14.9], [-3.86, 0.0, 16.83], [-1.93, 4.1, 16.83], [-1.93, 2.73, 18.76], [-3.86, 1.37, 18.76], [-3.87, 0.0, 20.71], [-1.93, 4.1, 20.68], [-1.95, 2.77, 22.65], [-3.87, 1.39, 22.62], [-3.63, 0.02, 24.55], [-2.04, 3.98, 24.59], [-1.94, 7.79, 7.61], [-3.87, 6.69, 7.01], [-3.86, 5.47, 9.03], [-1.93, 9.56, 9.12], [-1.93, 8.18, 11.06], [-3.86, 6.81, 11.02], [-3.86, 5.46, 12.97], [-1.93, 9.56, 12.97], [-1.93, 8.2, 14.9], [-3.86, 6.83, 14.9], [-3.86, 5.46, 16.83], [-1.93, 9.56, 16.83], [-1.93, 8.2, 18.76], [-3.86, 6.83, 18.76], [-3.85, 5.47, 20.71], [-1.92, 9.53, 20.7], [-1.86, 8.17, 22.68], [-3.85, 6.86, 22.6], [-3.92, 5.39, 24.47], [-1.78, 9.55, 24.59], [-9.66, 2.33, 7.61], [-0.0, 1.22, 7.01], [-0.0, 0.0, 9.03], [-9.66, 4.1, 9.12], [-9.66, 2.72, 11.06], [0.0, 1.34, 11.02], [0.0, 0.0, 12.97], [-9.66, 4.1, 12.97], [-9.66, 2.73, 14.9], [-0.0, 1.37, 14.9], [0.0, 0.0, 16.83], [-9.66, 4.1, 16.83], [-9.66, 2.73, 18.76], [-0.0, 1.37, 18.76], [3.84, 10.9, 20.68], [-9.65, 4.12, 20.66], [-9.69, 2.66, 22.52], [-0.04, 1.36, 22.56], [-7.68, 10.9, 24.47], [-9.65, 4.04, 24.41], [1.93, 7.79, 7.61], [-0.0, 6.69, 7.01], [-0.0, 5.47, 9.03], [1.93, 9.56, 9.12], [1.93, 8.18, 11.06], [0.0, 6.81, 11.02], [-0.0, 5.46, 12.97], [1.93, 9.56, 12.97], [1.93, 8.2, 14.9], [0.0, 6.83, 14.9], [-0.0, 5.46, 16.83], [1.93, 9.56, 16.83], [1.93, 8.2, 18.76], [0.0, 6.83, 18.76], [-0.01, 5.47, 20.72], [1.91, 9.55, 20.68], [1.94, 8.23, 22.67], [0.05, 6.78, 22.7], [-0.16, 5.35, 24.63], [2.03, 9.49, 24.59], [-0.24, 0.73, 43.39], [-1.34, 5.71, 42.26], [-2.36, 1.69, 42.27], [-10.31, 1.81, 42.42], [0.44, 3.76, 42.36], [-3.59, 4.01, 42.36], [-8.72, 2.94, 41.01], [0.38, 1.17, 40.59], [-3.8, 4.07, 39.31], [0.43, 3.55, 39.31], [-1.09, 0.14, 39.36], [-2.39, 1.87, 39.38], [-1.17, 5.6, 39.39], [0.19, 1.03, 37.82], [-8.83, 2.85, 37.82], [-1.24, 5.83, 36.32], [-2.25, 1.69, 36.32], [-10.12, 1.94, 36.32], [0.25, 3.73, 36.32], [-3.75, 3.8, 36.32], [-8.83, 2.85, 34.82], [0.18, 1.03, 34.83], [-3.82, 4.01, 33.33], [0.32, 3.52, 33.33], [-1.1, 0.12, 33.33], [-2.33, 1.91, 33.32], [-1.17, 5.62, 33.32], [0.19, 1.03, 31.83], [-8.83, 2.85, 31.83], [-1.31, 5.86, 30.4], [-2.26, 1.75, 30.53], [-10.16, 1.97, 30.27], [0.13, 3.7, 30.37], [-3.91, 3.68, 30.41], [-9.06, 3.18, 28.69], [-11.33, 0.72, 28.77], [-4.02, 3.68, 27.38], [0.19, 3.51, 27.37], [-1.56, 0.58, 27.27], [-2.02, 2.44, 28.08], [-0.04, 5.92, 26.25], [-9.38, 3.1, 25.7], [-6.68, 4.37, 43.39], [-7.77, 9.35, 42.26], [-8.8, 5.33, 42.27], [-5.16, 5.45, 42.42], [-6.0, 7.4, 42.36], [1.56, 7.66, 42.36], [-3.57, 6.58, 41.01], [-6.05, 4.81, 40.59], [1.35, 7.71, 39.31], [-6.01, 7.19, 39.31], [-7.52, 3.78, 39.36], [-8.83, 5.52, 39.38], [-7.61, 9.25, 39.39], [-6.25, 4.67, 37.82], [-3.68, 6.49, 37.82], [-7.68, 9.48, 36.32], [-8.69, 5.34, 36.32], [-4.97, 5.59, 36.32], [-6.19, 7.37, 36.32], [1.4, 7.44, 36.32], [-3.68, 6.49, 34.82], [-6.26, 4.67, 34.83], [1.33, 7.65, 33.33], [-6.12, 7.16, 33.33], [-7.54, 3.76, 33.33], [-8.76, 5.55, 33.32], [-7.61, 9.26, 33.32], [-6.25, 4.67, 31.83], [-3.68, 6.49, 31.83], [-7.73, 9.5, 30.43], [-8.6, 5.32, 30.44], [-4.94, 5.56, 30.27], [-6.12, 7.42, 30.25], [1.68, 7.51, 30.34], [-3.44, 6.21, 28.8], [-6.34, 4.81, 28.68], [1.49, 7.57, 27.19], [-5.89, 7.27, 27.37], [-7.5, 3.63, 27.14], [-8.0, 6.35, 26.14], [0.02, 0.96, 25.93], [-4.13, 6.16, 26.0], [-1.53, 8.02, 43.39], [-6.49, 2.06, 42.26], [-3.65, 8.97, 42.27], [-0.01, 9.1, 42.42], [-4.71, 0.12, 42.36], [-8.74, 0.37, 42.36], [1.58, 10.22, 41.01], [-0.9, 8.45, 40.59], [-8.95, 0.42, 39.31], [-0.86, 10.83, 39.31], [-2.37, 7.42, 39.36], [-3.68, 9.16, 39.38], [-6.32, 1.96, 39.39], [-1.1, 8.32, 37.82], [1.47, 10.14, 37.82], [-6.39, 2.19, 36.32], [-3.54, 8.98, 36.32], [0.19, 9.23, 36.32], [-4.9, 0.09, 36.32], [-8.9, 0.16, 36.32], [1.47, 10.14, 34.82], [-1.1, 8.32, 34.83], [-8.97, 0.37, 33.33], [-0.96, 10.8, 33.33], [-2.39, 7.41, 33.33], [-3.61, 9.19, 33.32], [-6.32, 1.98, 33.32], [-1.1, 8.32, 31.83], [1.47, 10.14, 31.83], [-6.44, 2.17, 30.41], [-3.56, 8.94, 30.36], [0.25, 9.16, 30.29], [-4.83, 0.06, 30.28], [-8.79, 0.3, 30.26], [1.61, 9.97, 28.51], [-0.89, 8.14, 28.79], [-9.03, 0.42, 27.43], [-1.38, 10.63, 27.66], [-2.5, 7.45, 27.05], [-3.87, 9.16, 27.78], [-6.57, 1.77, 27.72], [-3.46, 0.83, 26.1]], "relaxed_positions_A": [[-5.8, 2.33, 7.61], [-7.73, 1.22, 7.01], [-7.73, 0.0, 9.03], [-5.8, 4.1, 9.12], [-5.79, 2.72, 11.06], [-7.73, 1.34, 11.02], [-7.73, 0.0, 12.97], [-5.8, 4.1, 12.97], [-5.8, 2.73, 14.9], [-7.73, 1.37, 14.9], [-7.73, 0.0, 16.83], [-5.8, 4.1, 16.83], [-5.8, 2.73, 18.76], [-7.73, 1.37, 18.76], [-3.86, 10.88, 20.65], [-5.79, 4.09, 20.74], [-5.83, 2.7, 22.69], [-7.74, 1.33, 22.59], [-3.8, 10.46, 24.04], [-6.0, 4.13, 24.58], [-5.8, 7.79, 7.61], [-7.73, 6.69, 7.01], [-7.73, 5.47, 9.03], [-5.8, 9.56, 9.12], [-5.79, 8.18, 11.06], [-7.73, 6.81, 11.02], [-7.73, 5.46, 12.97], [-5.8, 9.56, 12.97], [-5.8, 8.2, 14.9], [-7.73, 6.83, 14.9], [-7.73, 5.46, 16.83], [-5.8, 9.56, 16.83], [-5.8, 8.2, 18.76], [-7.73, 6.83, 18.76], [-7.71, 5.47, 20.72], [-5.81, 9.56, 20.69], [-5.8, 8.23, 22.66], [-7.74, 6.88, 22.63], [-7.86, 5.6, 24.59], [-5.77, 9.48, 24.67], [-1.94, 2.33, 7.61], [-3.87, 1.22, 7.01], [-3.86, 0.0, 9.03], [-1.93, 4.1, 9.12], [-1.93, 2.72, 11.06], [-3.86, 1.34, 11.02], [-3.86, 0.0, 12.97], [-1.93, 4.1, 12.97], [-1.93, 2.73, 14.9], [-3.86, 1.37, 14.9], [-3.86, 0.0, 16.83], [-1.93, 4.1, 16.83], [-1.93, 2.73, 18.76], [-3.86, 1.37, 18.76], [-3.88, 0.01, 20.71], [-1.93, 4.11, 20.69], [-1.96, 2.8, 22.67], [-3.86, 1.4, 22.64], [-3.66, 0.03, 24.55], [-2.05, 4.0, 24.65], [-1.94, 7.79, 7.61], [-3.87, 6.69, 7.01], [-3.86, 5.47, 9.03], [-1.93, 9.56, 9.12], [-1.93, 8.18, 11.06], [-3.86, 6.81, 11.02], [-3.86, 5.46, 12.97], [-1.93, 9.56, 12.97], [-1.93, 8.2, 14.9], [-3.86, 6.83, 14.9], [-3.86, 5.46, 16.83], [-1.93, 9.56, 16.83], [-1.93, 8.2, 18.76], [-3.86, 6.83, 18.76], [-3.86, 5.47, 20.7], [-1.92, 9.53, 20.71], [-1.87, 8.17, 22.68], [-3.87, 6.86, 22.62], [-3.91, 5.43, 24.5], [-1.78, 9.53, 24.62], [-9.66, 2.33, 7.61], [-0.0, 1.22, 7.01], [-0.0, 0.0, 9.03], [-9.66, 4.1, 9.12], [-9.66, 2.72, 11.06], [0.0, 1.34, 11.02], [0.0, 0.0, 12.97], [-9.66, 4.1, 12.97], [-9.66, 2.73, 14.9], [0.0, 1.37, 14.9], [0.0, 0.0, 16.83], [-9.66, 4.1, 16.83], [-9.66, 2.73, 18.76], [0.0, 1.37, 18.76], [3.83, 10.91, 20.68], [-9.65, 4.12, 20.68], [-9.69, 2.66, 22.53], [-0.05, 1.38, 22.57], [-7.65, 10.93, 24.46], [-9.66, 4.03, 24.44], [1.93, 7.79, 7.61], [-0.0, 6.69, 7.01], [-0.0, 5.47, 9.03], [1.93, 9.56, 9.12], [1.93, 8.18, 11.06], [0.0, 6.81, 11.02], [0.0, 5.46, 12.97], [1.93, 9.56, 12.97], [1.93, 8.2, 14.9], [0.0, 6.83, 14.9], [0.0, 5.46, 16.83], [1.93, 9.56, 16.83], [1.93, 8.2, 18.76], [0.0, 6.83, 18.76], [-0.01, 5.48, 20.73], [1.9, 9.55, 20.71], [1.93, 8.23, 22.68], [0.04, 6.78, 22.73], [-0.15, 5.38, 24.68], [2.05, 9.52, 24.65], [-0.22, 0.75, 43.35], [-1.31, 5.72, 42.22], [-2.34, 1.7, 42.22], [-10.29, 1.83, 42.37], [0.46, 3.78, 42.31], [-3.57, 4.03, 42.31], [-8.7, 2.96, 40.96], [0.41, 1.18, 40.54], [-3.78, 4.08, 39.26], [0.45, 3.57, 39.27], [-1.06, 0.15, 39.32], [-2.37, 1.89, 39.34], [-1.15, 5.62, 39.34], [0.21, 1.05, 37.77], [-8.81, 2.87, 37.77], [-1.22, 5.85, 36.27], [-2.23, 1.71, 36.28], [-10.1, 1.96, 36.27], [0.27, 3.75, 36.27], [-3.72, 3.82, 36.27], [-8.81, 2.87, 34.78], [0.2, 1.05, 34.78], [-3.8, 4.03, 33.28], [0.34, 3.53, 33.28], [-1.08, 0.14, 33.28], [-2.3, 1.92, 33.28], [-1.15, 5.64, 33.27], [0.21, 1.05, 31.78], [-8.81, 2.87, 31.78], [-1.3, 5.89, 30.34], [-2.24, 1.74, 30.48], [-10.13, 1.98, 30.23], [0.2, 3.72, 30.36], [-3.89, 3.69, 30.41], [-8.98, 3.25, 28.64], [-11.27, 0.77, 28.77], [-4.01, 3.67, 27.34], [0.21, 3.51, 27.35], [-1.57, 0.58, 27.19], [-2.01, 2.42, 28.06], [-0.01, 5.93, 26.32], [-9.29, 3.11, 25.76], [-6.66, 4.39, 43.35], [-7.75, 9.37, 42.22], [-8.78, 5.35, 42.22], [-5.14, 5.47, 42.37], [-5.98, 7.42, 42.31], [1.58, 7.67, 42.31], [-3.55, 6.6, 40.96], [-6.03, 4.83, 40.54], [1.38, 7.73, 39.26], [-5.99, 7.21, 39.27], [-7.5, 3.8, 39.32], [-8.81, 5.53, 39.34], [-7.59, 9.26, 39.34], [-6.23, 4.69, 37.77], [-3.66, 6.51, 37.77], [-7.66, 9.49, 36.27], [-8.67, 5.35, 36.28], [-4.94, 5.6, 36.27], [-6.17, 7.39, 36.27], [1.43, 7.46, 36.27], [-3.66, 6.51, 34.78], [-6.23, 4.69, 34.78], [1.36, 7.67, 33.28], [-6.09, 7.18, 33.28], [-7.52, 3.78, 33.28], [-8.74, 5.57, 33.28], [-7.59, 9.28, 33.27], [-6.23, 4.69, 31.78], [-3.66, 6.51, 31.78], [-7.73, 9.52, 30.38], [-8.57, 5.33, 30.38], [-4.93, 5.57, 30.23], [-6.14, 7.41, 30.25], [1.7, 7.54, 30.33], [-3.47, 6.27, 28.82], [-6.34, 4.81, 28.62], [1.49, 7.58, 27.24], [-5.88, 7.31, 27.36], [-7.46, 3.7, 27.07], [-8.02, 6.11, 26.27], [0.07, 0.99, 25.94], [-4.13, 6.19, 26.04], [-1.51, 8.03, 43.35], [-6.47, 2.08, 42.22], [-3.63, 8.99, 42.22], [0.02, 9.11, 42.37], [-4.69, 0.14, 42.31], [-8.72, 0.39, 42.31], [1.6, 10.24, 40.96], [-0.88, 8.47, 40.54], [-8.93, 0.44, 39.26], [-0.84, 10.85, 39.27], [-2.35, 7.44, 39.32], [-3.66, 9.18, 39.34], [-6.3, 1.98, 39.34], [-1.08, 8.33, 37.77], [1.49, 10.15, 37.77], [-6.37, 2.21, 36.27], [-3.52, 9.0, 36.28], [0.21, 9.25, 36.27], [-4.88, 0.1, 36.27], [-8.88, 0.17, 36.27], [1.49, 10.15, 34.78], [-1.08, 8.33, 34.78], [-8.95, 0.39, 33.28], [-0.94, 10.82, 33.28], [-2.37, 7.42, 33.28], [-3.59, 9.21, 33.28], [-6.3, 1.99, 33.27], [-1.08, 8.33, 31.78], [1.49, 10.15, 31.78], [-6.44, 2.2, 30.35], [-3.55, 8.94, 30.3], [0.26, 9.19, 30.26], [-4.82, 0.09, 30.31], [-8.73, 0.34, 30.29], [1.65, 10.04, 28.57], [-0.87, 8.18, 28.78], [-9.01, 0.48, 27.36], [-1.39, 10.66, 27.64], [-2.47, 7.47, 26.99], [-3.84, 9.21, 27.76], [-6.54, 1.85, 27.67], [-3.49, 0.85, 26.11]], "largest_force_eV_per_A": 0.054}, "notes_on_the_results": {"warnings": ["Ba₂PbO₄'s bare levels, and so the dipole, are those of its partly filled plane, and may be far from a real surface's. So may the line-up, where the crystals hardly bond.", "The joined cell has rearranged, moving an atom of O in Ba₂PbO₄ by 3.0 Å, and another search could end elsewhere.", "The crystals have begun to react or mix, and the values include that. These atoms have lost at least half of their shortest bonds to their own crystal, and are bonded to the other: 1 O of Ba₂PbO₄ (from Pb to Al)."]}, "run_times": ["structure search with the learned potential PET-MAD and D3 (246 atoms): 778 s on 16 vCPUs (Intel Xeon).", "r²SCAN+rVV10 potentials and edges of a bulk crystal in our DFT code, 2 runs (2 to 7 atoms): 9 to 12 s each on 16 vCPUs (AMD EPYC, Intel Xeon).", "HSE06 band edges of a bulk crystal in our DFT code, 2 runs (2 to 7 atoms): 4 to 12 s each on 16 vCPUs (AMD EPYC, Intel Xeon).", "r²SCAN+rVV10 relaxation of a slab in our DFT code, 3 runs (120 to 246 atoms): 68 to 1,060 s each on 16 vCPUs (AMD EPYC, Intel Xeon).", "r²SCAN+rVV10 single point of a slab in our DFT code, 3 runs (120 to 246 atoms): 45 to 222 s each on 16 vCPUs (Intel Xeon)."]}